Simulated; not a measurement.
{"material": "I-42d CuGaS₂(110) on F-43m SiC(110)", "family": "junctions of semiconductors and insulators", "design": {"substrate": "SiC", "film": "CuGaS2", "fit": 1}, "method": "One abrupt interface between two stoichiometric slabs in vacuum, at 0 K, with the film strained to the substrate. Indices are on the axes of each space group's standard setting. Each crystal was relaxed beforehand in r²SCAN+rVV10 in VASP. The learned potential PET-MAD ranked its faces and endings, and with D3 chose the arrangement, and but for magnetic metals and some other magnets set the film's thinning and inner displacements and each slab's far face, which DFT holds as they are. r²SCAN+rVV10 in our DFT code (PAW, 480 eV, dipole correction) relaxed up to 6 Å on each side of the interface, and the same atoms of each slab alone, for up to three pairs of endings. The values are those of the pair with the highest work of separation less the cost of its two cuts, which is the potential's less what the bare slabs gain in DFT. Band edges are those of the unstrained bulk crystals in HSE06, plus any spin–orbit shift from r²SCAN in VASP, lined up by the atoms' potentials in each slab's middle, and followed to the interface along any field there.", "check_against_measurements": {"summary": "The valence offsets were compared with published measurements on 103 pairs, whatever face was measured, and the conduction offsets on 40, many of them derived from measured gaps. They were 0.91 and 0.93 eV off (root mean square). Half of the valence offsets were within 0.38 eV, but 19 missed by over 1 eV, and the worst by 3.9 eV. Sorted afterwards, those with a face that is said to be made neutral by a partly filled plane, or with a warning of a field, did no better than predicting no change, and those with a gap of over 6 eV were about 1.2 eV off. The work and the dipole are unchecked. About a fifth of the library was added after this comparison: most of its magnets, ordered alloys and semimetals, every crystal of over 24 atoms, and those with Pr, Nd or a noble gas.", "properties": {"valence offset": {"bar": "missed, with a mean error in a change of 0.92 eV, against a bar of 0.35 and 1.76 for predicting no change", "least_change_taken_as_resolved": "0.95 eV"}, "conduction offset": {"bar": "missed, with a mean error in a change of 0.70 eV, against a bar of 0.35 and 1.42 for predicting no change", "least_change_taken_as_resolved": "0.95 eV"}}}, "known_limit": "Our DFT code often warns that a k-mesh, which is shifted off Γ, lacks the crystal's symmetry. For 107 bulk crystals with that warning, the HSE06 gaps were within 0.1 eV of VASP's. Its effect on the slabs is untested.", "warnings": ["Nothing tests how far the two crystals would react in time, or whether this interface could be grown. Other faces, endings or oxygen contents can give very different values."], "caution": "Some of these results are doubtful; see the notes after them.", "substrate": {"formula": "SiC", "space_group": "F-43m", "lattice_lengths_A": [4.35, 4.35, 4.35], "face": "(110)", "cells_in_the_ending": 1, "outer_planes_before_relaxing": "SiC, SiC at 1.5 Å", "on_the_relaxed_bare_face": "each element's outermost atom lies at a depth of 0.0 Å for C and 0.2 Å for Si", "hse06_gap_eV": 2.22, "r2scan_rvv10_gap_without_spin_orbit_coupling_eV": 1.68, "spin_orbit_coupling_included": false, "bare_ionisation_energy_eV": 6.72, "bare_electron_affinity_eV": 4.49}, "film": {"formula": "CuGaS2", "space_group": "I-42d", "lattice_lengths_A": [5.306, 5.306, 10.462], "face": "(110)", "cells_in_the_ending": 1, "outer_planes_before_relaxing": "CuGaS₂, CuGaS₂ at 1.9 Å", "on_the_relaxed_bare_face": "each element's outermost atom lies at a depth of 0.0 Å for S, 0.8 Å for Cu and 0.8 Å for Ga", "note": "The lattice lengths are the unstrained crystal's, and the bare levels the strained film's.", "hse06_gap_eV": 2.18, "r2scan_rvv10_gap_without_spin_orbit_coupling_eV": 1.28, "spin_orbit_coupling_included": true, "bare_ionisation_energy_eV": 6.03, "bare_electron_affinity_eV": 3.85}, "fit": "2 cells of CuGaS₂(110) on 6 of SiC(110), with [1-10] along [1-1-1], in 80.3 Å² and 240 atoms; the film is strained by +1.8% and +0.4% in the plane and −1.0% along its normal", "values": {"valence_offset_eV": 0.49, "conduction_offset_eV": 0.45, "work_of_separation_J_per_m2": 1.73, "shortest_distance_across_A": 1.85, "interface_dipole_eV": -0.2, "alignment": "staggered (type II), with the lower conduction edge in SiC and the higher valence edge in CuGaS₂"}, "standard_errors": {}, "definitions": {"valence_offset_eV": "The film's valence edge less the substrate's.", "conduction_offset_eV": "The film's conduction edge less the substrate's.", "work_of_separation_J_per_m2": "The energy to part the interface into two relaxed slabs, with the film still strained.", "shortest_distance_across_A": "The shortest distance between an atom of the substrate and one of the film.", "interface_dipole_eV": "How far joining raises the film's levels against the substrate's, from where a common vacuum level puts them."}, "search": ["the learned potential PET-MAD, with D3's dispersion, relaxed 32 placings, and has a work of separation of 1.72 J/m² for this one", "SiC ends, before relaxing and in one cell of its face, in SiC, SiC at 1.5 Å", "CuGaS₂ ends, before relaxing and in one cell of its face, in CuGaS₂, CuGaS₂ at 1.9 Å"], "other_endings": [], "bonding": "shortest distance across 1.85 Å (S–C, the film's atom first); contacts within 1.17 times their covalent radii and 0.7 Å of both atoms' shortest: S–C 2.5 per nm² at 1.85–1.86 Å, Ga–C 2.5 per nm² at 1.94–2.10 Å, Cu–C 2.5 per nm² at 1.98–2.07 Å, S–Si 2.5 per nm² at 2.15–2.24 Å, Cu–Si 1.2 per nm² at 2.33 Å, Ga–Si 1.2 per nm² at 2.45 Å", "structure": {"cell_A": [[6.152, 4.35, 0.0], [-6.152, 8.701, 0.0], [0.0, 0.0, 53.76]], "symbols": "Si C Si C Si C Si C Si C Si C Si C Si C Si C Si C Si C Si C Si C Si C Si C Si C Si C Si C Si C Si C Si C Si C Si C Si C Si C Si C Si C Si C Si C Si C Si C Si C Si C Si C Si C Si C Si C Si C Si C Si C Si C Si C Si C Si C Si C Si C Si C Si C Si C Si C Si C Si C Si C Si C Si C Si C Si C Si C Si C Si C Si C Si C Si C Si C Si C Si C Si C Si C Si C Si C Si C Si C S Cu Ga S S Cu Ga S S Cu Ga S S Cu Ga S S Cu Ga S S Cu Ga S S Cu Ga S S Cu Ga S S Cu Ga S S Cu Ga S S Cu Ga S S Cu Ga S S Cu Ga S S Cu Ga S S Cu Ga S S Cu Ga S S Cu Ga S S Cu Ga S S Cu Ga S S Cu Ga S S Cu Ga S S Cu Ga S S Cu Ga S S Cu Ga S", "substrate_atoms": 144, "positions_from_the_learned_potential_A": [[-1.54, 6.3, 7.47], [-3.08, 5.48, 7.23], [-3.08, 4.35, 8.7], [-1.54, 7.64, 8.74], [-1.54, 6.52, 10.31], [-3.08, 5.43, 10.29], [-3.08, 4.35, 11.83], [-1.54, 7.62, 11.83], [-1.54, 6.53, 13.37], [-3.08, 5.44, 13.37], [3.08, 8.7, 14.9], [-1.54, 7.61, 14.9], [-1.54, 6.53, 16.44], [-3.08, 5.44, 16.44], [3.08, 8.7, 17.98], [-1.54, 7.61, 17.98], [-1.54, 6.53, 19.5], [-3.08, 5.44, 19.51], [3.07, 8.7, 21.02], [-1.54, 7.63, 21.03], [-1.54, 6.5, 22.51], [-3.1, 5.47, 22.54], [3.06, 8.67, 23.98], [-1.6, 7.54, 24.09], [-1.54, 10.65, 7.47], [-3.08, 9.83, 7.23], [-3.08, 8.7, 8.7], [4.61, 3.29, 8.74], [-1.54, 10.87, 10.31], [-3.08, 9.79, 10.29], [-3.08, 8.7, 11.83], [4.61, 3.27, 11.83], [-1.54, 10.88, 13.37], [-3.08, 9.79, 13.37], [-3.08, 8.7, 14.9], [-1.54, 11.96, 14.9], [-1.54, 10.88, 16.44], [-3.08, 9.79, 16.44], [-3.08, 8.7, 17.98], [-1.54, 11.96, 17.98], [-1.54, 10.87, 19.51], [-3.08, 9.79, 19.51], [-3.08, 8.71, 21.03], [-1.52, 11.96, 21.06], [-1.51, 10.87, 22.59], [-3.06, 9.83, 22.55], [-3.05, 8.76, 24.08], [-1.51, 11.92, 24.19], [1.53, 1.95, 7.47], [-0.0, 1.13, 7.23], [-0.0, 0.0, 8.7], [1.54, 3.29, 8.74], [1.54, 2.17, 10.31], [-0.0, 1.08, 10.29], [-0.0, 0.0, 11.83], [1.54, 3.27, 11.83], [1.54, 2.18, 13.37], [-0.0, 1.09, 13.37], [0.0, 13.05, 14.9], [1.54, 3.26, 14.9], [1.54, 2.18, 16.44], [0.0, 1.09, 16.44], [-0.0, 13.05, 17.98], [1.54, 3.26, 17.98], [1.54, 2.18, 19.51], [-0.0, 1.1, 19.51], [6.15, 4.35, 21.03], [1.54, 3.27, 21.05], [1.53, 2.16, 22.55], [-0.03, 1.1, 22.59], [0.05, 12.98, 24.03], [1.46, 3.2, 24.15], [1.53, 6.3, 7.47], [-0.0, 5.48, 7.23], [-0.0, 4.35, 8.7], [1.54, 7.64, 8.74], [1.54, 6.52, 10.31], [-0.0, 5.43, 10.29], [-0.0, 4.35, 11.83], [1.54, 7.62, 11.83], [1.54, 6.53, 13.37], [-0.0, 5.44, 13.37], [0.0, 4.35, 14.9], [1.54, 7.61, 14.9], [1.54, 6.53, 16.44], [0.0, 5.44, 16.44], [0.0, 4.35, 17.98], [1.54, 7.61, 17.98], [1.54, 6.52, 19.51], [-0.0, 5.44, 19.51], [-0.0, 4.35, 21.04], [1.55, 7.6, 21.04], [1.57, 6.53, 22.59], [0.02, 5.47, 22.53], [0.05, 4.51, 24.12], [1.59, 7.57, 24.14], [1.53, 10.65, 7.47], [-0.0, 9.83, 7.23], [-0.0, 8.7, 8.7], [-4.62, 7.64, 8.74], [1.54, 10.87, 10.31], [-0.0, 9.79, 10.29], [-0.0, 8.7, 11.83], [-4.62, 7.62, 11.83], [1.54, 10.88, 13.37], [-0.0, 9.79, 13.37], [0.0, 8.7, 14.9], [-4.61, 7.61, 14.9], [1.54, 10.88, 16.44], [0.0, 9.79, 16.44], [-0.0, 8.7, 17.98], [-4.61, 7.61, 17.98], [1.54, 10.88, 19.51], [0.0, 9.79, 19.53], [0.01, 8.69, 21.07], [-4.63, 7.62, 21.05], [-4.63, 6.56, 22.62], [-0.0, 9.75, 22.66], [0.04, 8.52, 24.14], [-4.57, 7.73, 24.07], [4.61, 6.3, 7.47], [3.07, 5.48, 7.23], [3.08, 4.35, 8.7], [-1.54, 3.29, 8.74], [4.61, 6.52, 10.31], [3.07, 5.43, 10.29], [3.08, 4.35, 11.83], [-1.54, 3.27, 11.83], [4.61, 6.53, 13.37], [3.08, 5.44, 13.37], [3.08, 4.35, 14.9], [-1.54, 3.26, 14.9], [4.61, 6.53, 16.44], [3.08, 5.44, 16.44], [3.08, 4.35, 17.98], [-1.54, 3.26, 17.98], [4.61, 6.53, 19.52], [3.08, 5.43, 19.54], [3.09, 4.34, 21.07], [-1.55, 3.26, 21.07], [-1.54, 2.2, 22.63], [3.08, 5.4, 22.67], [3.11, 4.22, 24.16], [-1.51, 3.43, 24.08], [-5.51, 8.34, 46.21], [4.61, 3.67, 45.7], [1.72, 8.07, 45.69], [-2.46, 4.02, 46.53], [3.65, 5.17, 44.35], [-1.89, 3.08, 44.53], [-4.8, 7.22, 44.36], [0.5, 2.92, 44.37], [-2.5, 4.04, 42.52], [1.35, 8.34, 42.54], [4.44, 4.03, 42.52], [-5.57, 8.36, 42.5], [0.58, 2.93, 40.66], [1.36, 5.09, 40.65], [-1.72, 2.92, 40.66], [3.66, 5.11, 40.65], [-5.57, 8.37, 38.8], [4.43, 4.0, 38.8], [1.35, 8.36, 38.8], [-2.5, 4.02, 38.79], [3.65, 5.11, 36.95], [-1.72, 2.92, 36.94], [1.35, 5.1, 36.94], [0.58, 2.93, 36.94], [-2.5, 4.02, 35.09], [1.36, 8.35, 35.08], [4.43, 4.01, 35.09], [-5.57, 8.37, 35.08], [0.58, 2.93, 33.23], [1.36, 5.09, 33.22], [-1.72, 2.92, 33.23], [3.66, 5.11, 33.22], [-5.57, 8.37, 31.38], [-1.72, 6.18, 31.37], [1.35, 8.36, 31.37], [-2.5, 4.02, 31.37], [3.67, 5.19, 29.61], [-1.7, 2.97, 29.54], [1.39, 5.09, 29.55], [0.57, 2.94, 29.51], [-2.44, 3.9, 27.59], [1.42, 8.28, 27.65], [-1.67, 6.06, 27.7], [-5.6, 8.28, 27.6], [0.89, 1.98, 25.48], [1.16, 6.16, 25.51], [-1.38, 2.71, 25.87], [3.34, 5.24, 26.12], [0.64, 6.16, 46.21], [-1.54, 5.85, 45.7], [1.72, 1.54, 45.69], [-2.46, 10.55, 46.53], [-2.5, 7.34, 44.35], [-1.89, 9.61, 44.53], [1.35, 5.04, 44.36], [0.5, 9.45, 44.37], [-2.5, 10.56, 42.52], [1.35, 1.82, 42.54], [-1.71, 6.21, 42.52], [0.59, 6.18, 42.5], [0.58, 9.46, 40.66], [-4.79, 7.27, 40.65], [-1.72, 9.45, 40.66], [-2.5, 7.28, 40.65], [0.58, 6.19, 38.8], [-1.72, 6.18, 38.8], [1.35, 1.84, 38.8], [-2.5, 10.54, 38.79], [-2.5, 7.28, 36.95], [-1.72, 9.44, 36.94], [-4.8, 7.27, 36.94], [0.58, 9.46, 36.94], [-2.5, 10.54, 35.09], [1.36, 1.83, 35.08], [-1.72, 6.19, 35.09], [0.58, 6.19, 35.08], [0.58, 9.46, 33.23], [-4.79, 7.27, 33.22], [-1.72, 9.45, 33.23], [-2.5, 7.28, 33.22], [0.58, 6.19, 31.38], [4.43, 4.0, 31.37], [1.35, 1.84, 31.37], [-2.5, 10.54, 31.37], [-2.5, 7.28, 29.44], [-1.67, 9.43, 29.53], [-4.81, 7.27, 29.51], [0.62, 9.44, 29.49], [-2.56, 10.65, 27.76], [1.34, 1.69, 27.81], [4.42, 4.0, 27.85], [0.58, 6.16, 27.7], [0.11, 9.45, 26.08], [-4.45, 6.5, 25.57], [-1.99, 10.37, 25.54], [-2.15, 6.32, 25.4]], "relaxed_positions_A": [[-1.54, 6.3, 7.47], [-3.08, 5.48, 7.23], [-3.08, 4.35, 8.7], [-1.54, 7.64, 8.74], [-1.54, 6.52, 10.31], [-3.08, 5.43, 10.29], [-3.08, 4.35, 11.83], [-1.54, 7.62, 11.83], [-1.54, 6.53, 13.37], [-3.08, 5.44, 13.37], [3.08, 8.7, 14.9], [-1.54, 7.61, 14.9], [-1.54, 6.53, 16.44], [-3.08, 5.44, 16.44], [3.08, 8.7, 17.98], [-1.54, 7.61, 17.98], [-1.53, 6.52, 19.51], [-3.08, 5.44, 19.51], [3.06, 8.69, 21.03], [-1.54, 7.62, 21.05], [-1.54, 6.49, 22.54], [-3.1, 5.46, 22.56], [3.05, 8.64, 23.99], [-1.6, 7.55, 24.11], [-1.54, 10.65, 7.47], [-3.08, 9.83, 7.23], [-3.08, 8.7, 8.7], [4.61, 3.29, 8.74], [-1.54, 10.87, 10.31], [-3.08, 9.79, 10.29], [-3.08, 8.7, 11.83], [4.61, 3.27, 11.83], [-1.54, 10.88, 13.37], [-3.08, 9.79, 13.37], [-3.08, 8.7, 14.9], [-1.54, 11.96, 14.9], [-1.54, 10.88, 16.44], [-3.08, 9.79, 16.44], [-3.08, 8.7, 17.98], [-1.54, 11.96, 17.98], [-1.54, 10.87, 19.52], [-3.08, 9.79, 19.51], [-3.08, 8.7, 21.04], [-1.53, 11.96, 21.06], [-1.52, 10.87, 22.6], [-3.06, 9.81, 22.54], [-3.06, 8.76, 24.1], [-1.53, 11.93, 24.2], [1.53, 1.95, 7.47], [-0.0, 1.13, 7.23], [-0.0, 0.0, 8.7], [1.54, 3.29, 8.74], [1.54, 2.17, 10.31], [-0.0, 1.08, 10.29], [-0.0, 0.0, 11.83], [1.54, 3.27, 11.83], [1.54, 2.18, 13.37], [0.0, 1.09, 13.37], [0.0, 13.05, 14.9], [1.54, 3.26, 14.9], [1.54, 2.18, 16.44], [0.0, 1.09, 16.44], [0.0, 13.05, 17.98], [1.54, 3.26, 17.98], [1.54, 2.18, 19.51], [-0.0, 1.09, 19.52], [6.14, 4.35, 21.05], [1.53, 3.26, 21.06], [1.52, 2.14, 22.56], [-0.04, 1.09, 22.6], [0.04, 12.98, 24.05], [1.47, 3.17, 24.15], [1.53, 6.3, 7.47], [-0.0, 5.48, 7.23], [-0.0, 4.35, 8.7], [1.54, 7.64, 8.74], [1.54, 6.52, 10.31], [-0.0, 5.43, 10.29], [-0.0, 4.35, 11.83], [1.54, 7.62, 11.83], [1.54, 6.53, 13.37], [0.0, 5.44, 13.37], [0.0, 4.35, 14.9], [1.54, 7.61, 14.9], [1.54, 6.53, 16.44], [0.0, 5.44, 16.44], [0.0, 4.35, 17.98], [1.54, 7.61, 17.98], [1.53, 6.52, 19.52], [-0.0, 5.43, 19.51], [-0.01, 4.35, 21.06], [1.55, 7.6, 21.06], [1.55, 6.52, 22.62], [0.01, 5.46, 22.54], [0.05, 4.5, 24.18], [1.58, 7.58, 24.16], [1.53, 10.65, 7.47], [-0.0, 9.83, 7.23], [-0.0, 8.7, 8.7], [-4.62, 7.64, 8.74], [1.54, 10.87, 10.31], [-0.0, 9.79, 10.29], [-0.0, 8.7, 11.83], [-4.62, 7.62, 11.83], [1.54, 10.88, 13.37], [0.0, 9.79, 13.37], [0.0, 8.7, 14.9], [-4.61, 7.61, 14.9], [1.54, 10.88, 16.44], [0.0, 9.79, 16.44], [0.0, 8.7, 17.98], [-4.61, 7.61, 17.98], [1.53, 10.88, 19.52], [0.0, 9.78, 19.53], [0.01, 8.69, 21.08], [-4.63, 7.61, 21.06], [-4.63, 6.55, 22.64], [-0.01, 9.75, 22.67], [0.05, 8.53, 24.16], [-4.58, 7.72, 24.09], [4.61, 6.3, 7.47], [3.07, 5.48, 7.23], [3.08, 4.35, 8.7], [-1.54, 3.29, 8.74], [4.61, 6.52, 10.31], [3.07, 5.43, 10.29], [3.08, 4.35, 11.83], [-1.54, 3.27, 11.83], [4.61, 6.53, 13.37], [3.08, 5.44, 13.37], [3.08, 4.35, 14.9], [-1.54, 3.26, 14.9], [4.61, 6.53, 16.44], [3.08, 5.44, 16.44], [3.08, 4.35, 17.98], [-1.54, 3.26, 17.98], [4.61, 6.53, 19.53], [3.08, 5.43, 19.54], [3.08, 4.34, 21.08], [-1.55, 3.26, 21.07], [-1.55, 2.19, 22.64], [3.07, 5.4, 22.68], [3.08, 4.22, 24.18], [-1.52, 3.41, 24.08], [-5.48, 8.45, 46.25], [4.64, 3.79, 45.74], [1.76, 8.18, 45.73], [-2.42, 4.13, 46.57], [3.69, 5.28, 44.39], [-1.86, 3.2, 44.57], [-4.76, 7.33, 44.41], [0.53, 3.04, 44.41], [-2.46, 4.15, 42.56], [1.39, 8.45, 42.58], [4.48, 4.15, 42.56], [-5.53, 8.47, 42.54], [0.61, 3.04, 40.7], [1.39, 5.21, 40.69], [-1.69, 3.04, 40.7], [3.69, 5.22, 40.69], [-5.54, 8.48, 38.84], [4.47, 4.12, 38.84], [1.39, 8.47, 38.84], [-2.46, 4.13, 38.83], [3.69, 5.22, 36.99], [-1.68, 3.03, 36.98], [1.39, 5.21, 36.98], [0.62, 3.04, 36.98], [-2.46, 4.13, 35.13], [1.39, 8.47, 35.12], [4.46, 4.12, 35.13], [-5.54, 8.48, 35.12], [0.61, 3.04, 33.27], [1.39, 5.21, 33.27], [-1.69, 3.04, 33.27], [3.69, 5.22, 33.26], [-5.54, 8.48, 31.42], [-1.68, 6.29, 31.41], [1.39, 8.47, 31.41], [-2.46, 4.13, 31.41], [3.69, 5.26, 29.64], [-1.69, 3.04, 29.58], [1.4, 5.21, 29.56], [0.59, 3.05, 29.55], [-2.37, 3.99, 27.64], [1.51, 8.54, 27.73], [-1.6, 6.14, 27.71], [-5.6, 8.39, 27.66], [0.92, 2.0, 25.48], [1.11, 6.09, 25.52], [-1.36, 2.75, 25.89], [3.31, 5.29, 26.14], [0.67, 6.27, 46.25], [-1.51, 5.96, 45.74], [1.76, 1.66, 45.73], [-2.42, 10.66, 46.57], [-2.47, 7.45, 44.39], [-1.86, 9.72, 44.57], [1.39, 5.16, 44.41], [0.53, 9.56, 44.41], [-2.46, 10.68, 42.56], [1.39, 1.93, 42.58], [-1.68, 6.32, 42.56], [0.62, 6.29, 42.54], [0.61, 9.57, 40.7], [-4.76, 7.38, 40.69], [-1.69, 9.56, 40.7], [-2.46, 7.39, 40.69], [0.61, 6.31, 38.84], [-1.68, 6.29, 38.84], [1.39, 1.95, 38.84], [-2.46, 10.65, 38.83], [-2.46, 7.39, 36.99], [-1.68, 9.56, 36.98], [-4.76, 7.39, 36.98], [0.62, 9.57, 36.98], [-2.46, 10.66, 35.13], [1.39, 1.94, 35.12], [-1.69, 6.3, 35.13], [0.61, 6.3, 35.12], [0.61, 9.57, 33.27], [-4.76, 7.38, 33.27], [-1.69, 9.56, 33.27], [-2.46, 7.39, 33.26], [0.61, 6.31, 31.42], [4.47, 4.12, 31.41], [1.39, 1.95, 31.41], [-2.46, 10.65, 31.41], [-2.47, 7.36, 29.47], [-1.66, 9.51, 29.54], [-4.78, 7.39, 29.54], [0.62, 9.58, 29.56], [-2.56, 10.7, 27.79], [1.34, 1.82, 27.8], [4.42, 4.07, 27.84], [0.63, 6.41, 27.78], [0.11, 9.49, 26.09], [-4.37, 6.51, 25.64], [-1.98, 10.4, 25.56], [-2.13, 6.37, 25.44]], "largest_force_eV_per_A": 0.065}, "notes_on_the_results": {"warnings": ["Alone, the slab of SiC has states deep in its gap, as a face that isn't fully reconstructed does. Its bare levels, the dipole and the work may therefore be far from a real surface's, and so may the line-up where the crystals hardly bond."]}, "run_times": ["structure search with the learned potential PET-MAD and D3 (240 atoms): 553 s on 16 vCPUs (Intel Xeon).", "r²SCAN+rVV10 potentials and edges of a bulk crystal in our DFT code, 2 runs (2 to 8 atoms): 6 to 7 s each on 16 vCPUs (AMD EPYC, Intel Xeon).", "HSE06 band edges of a bulk crystal in our DFT code, 2 runs (2 to 8 atoms): 8 to 11 s each on 16 vCPUs (AMD EPYC, Intel Xeon).", "r²SCAN+rVV10 relaxation of a slab in our DFT code, 3 runs (96 to 240 atoms): 55 to 897 s each on 16 vCPUs (AMD EPYC, Intel Xeon).", "r²SCAN+rVV10 single point of a slab in our DFT code, 3 runs (96 to 240 atoms): 39 to 367 s each on 16 vCPUs (AMD EPYC, Intel Xeon)."]}